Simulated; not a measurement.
{"material": "P3₁21 GaAsO₄(01-12) on Pca2₁ HfO₂(110)", "family": "junctions of semiconductors and insulators", "design": {"substrate": "HfO2 Pca2_1", "film": "GaAsO4", "fit": 1}, "method": "One abrupt interface between two stoichiometric slabs in vacuum, at 0 K, with the film strained to the substrate. Indices are on the axes of each space group's standard setting. Each crystal was relaxed beforehand in r²SCAN+rVV10 in VASP. The learned potential PET-MAD ranked its faces and endings, and with D3 chose the arrangement, and but for magnetic metals and some other magnets set the film's thinning and inner displacements and each slab's far face, which DFT holds as they are. r²SCAN+rVV10 in our DFT code (PAW, 480 eV, dipole correction) relaxed up to 6 Å on each side of the interface, and the same atoms of each slab alone, for up to three pairs of endings. The values are those of the pair with the highest work of separation less the cost of its two cuts, which is the potential's less what the bare slabs gain in DFT. Band edges are those of the unstrained bulk crystals in HSE06, plus any spin–orbit shift from r²SCAN in VASP, lined up by the atoms' potentials in each slab's middle, and followed to the interface along any field there.", "check_against_measurements": {"summary": "The valence offsets were compared with published measurements on 103 pairs, whatever face was measured, and the conduction offsets on 40, many of them derived from measured gaps. They were 0.91 and 0.93 eV off (root mean square). Half of the valence offsets were within 0.38 eV, but 19 missed by over 1 eV, and the worst by 3.9 eV. Sorted afterwards, those with a face that is said to be made neutral by a partly filled plane, or with a warning of a field, did no better than predicting no change, and those with a gap of over 6 eV were about 1.2 eV off. The work and the dipole are unchecked. About a fifth of the library was added after this comparison: most of its magnets, ordered alloys and semimetals, every crystal of over 24 atoms, and those with Pr, Nd or a noble gas.", "properties": {"valence offset": {"bar": "missed, with a mean error in a change of 0.92 eV, against a bar of 0.35 and 1.76 for predicting no change", "least_change_taken_as_resolved": "0.95 eV"}, "conduction offset": {"bar": "missed, with a mean error in a change of 0.70 eV, against a bar of 0.35 and 1.42 for predicting no change", "least_change_taken_as_resolved": "0.95 eV"}}}, "warnings": ["Nothing tests how far the two crystals would react in time, or whether this interface could be grown. Other faces, endings or oxygen contents can give very different values."], "caution": "Some of these results are doubtful; see the notes after them.", "substrate": {"formula": "HfO2", "space_group": "Pca2_1", "lattice_lengths_A": [5.223, 5.015, 5.037], "face": "(110)", "cells_in_the_ending": 1, "outer_planes_before_relaxing": "HfO₃, Hf at 0.4 Å, O at 0.9 Å, O at 1.3 Å", "on_the_relaxed_bare_face": "each element's outermost atom lies at a depth of 0.0 Å for O and 0.4 Å for Hf", "hse06_gap_eV": 6.04, "r2scan_rvv10_gap_without_spin_orbit_coupling_eV": 4.95, "spin_orbit_coupling_included": true, "bare_ionisation_energy_eV": 7.11, "bare_electron_affinity_eV": 1.07}, "film": {"formula": "GaAsO4", "space_group": "P3_121", "lattice_lengths_A": [4.926, 4.926, 11.423], "face": "(01-12)", "cells_in_the_ending": 1, "outer_planes_before_relaxing": "O, O at 0.7 Å, GaAsO₂ at 1.5 Å, GaAsO₄ at 2.0 Å", "on_the_relaxed_bare_face": "each element's outermost atom lies at a depth of 0.0 Å for O, 1.1 Å for As and 1.3 Å for Ga", "note": "The lattice lengths are the unstrained crystal's, and the bare levels the strained film's.", "hse06_gap_eV": 5.31, "r2scan_rvv10_gap_without_spin_orbit_coupling_eV": 4.0, "spin_orbit_coupling_included": true, "bare_ionisation_energy_eV": 9.44, "bare_electron_affinity_eV": 4.13}, "fit": "1 cell of GaAsO₄(01-12) on 2 of HfO₂(110), with [2-1-10] along [001], in 72.9 Å² and 228 atoms; the film is strained by +2.3% and +1.6% in the plane and +0.0% along its normal", "values": {"valence_offset_eV": -1.09, "conduction_offset_eV": -1.82, "work_of_separation_J_per_m2": 1.45, "shortest_distance_across_A": 1.76, "interface_dipole_eV": 1.24, "alignment": "staggered (type II), with the lower conduction edge in GaAsO₄ and the higher valence edge in HfO₂"}, "standard_errors": {}, "definitions": {"valence_offset_eV": "The film's valence edge less the substrate's.", "conduction_offset_eV": "The film's conduction edge less the substrate's.", "work_of_separation_J_per_m2": "The energy to part the interface into two relaxed slabs, with the film still strained.", "shortest_distance_across_A": "The shortest distance between an atom of the substrate and one of the film.", "interface_dipole_eV": "How far joining raises the film's levels against the substrate's, from where a common vacuum level puts them."}, "search": ["the learned potential PET-MAD, with D3's dispersion, relaxed 64 placings of 2 pairs of endings, and has a work of separation of 1.47 J/m² for this one", "HfO₂ ends, before relaxing and in one cell of its face, in HfO₃, Hf at 0.4 Å, O at 0.9 Å, O at 1.3 Å", "GaAsO₄ ends, before relaxing and in one cell of its face, in O, O at 0.7 Å, GaAsO₂ at 1.5 Å, GaAsO₄ at 2.0 Å", "GaAsO₄ is chiral, and the search may have laid it in either hand"], "other_endings": ["in the same DFT with HfO₂ ending in O, Hf₂O at 0.6 Å, O₂ at 0.9 Å, HfO₃ at 2.4 Å, which ranks 0.11 J/m² behind: valence offset −1.71 eV, conduction offset −2.44 eV, dipole +0.56 eV and work of separation 1.48 J/m², with a bare ionisation energy of 7.17 eV for HfO₂ and Ga–O nearest across (its joined cell's furthest atom, of O, moved 1.71 Å; less sure, for a rearranged joined cell, a rearranged bare slab and the start of a reaction or of mixing)"], "bonding": "shortest distance across 1.76 Å (As–O, the film's atom first); contacts within 1.17 times their covalent radii and 0.7 Å of both atoms' shortest: As–O 1.4 per nm² at 1.76 Å, Ga–O 1.4 per nm² at 1.82 Å, O–Hf 5.5 per nm² at 2.02–2.38 Å", "structure": {"cell_A": [[5.037, 0.0, 0.0], [0.0, 14.481, 0.0], [0.0, 0.0, 51.2]], "symbols": "O O O Hf Hf O O Hf Hf O O O O O O Hf Hf O O Hf Hf O O O O O O Hf Hf O O Hf Hf O O O O O O Hf Hf O O Hf Hf O O O O O O Hf Hf O O Hf Hf O O O O O O Hf Hf O O Hf Hf O O O O O O Hf Hf O O Hf Hf O O O O O O Hf Hf O O Hf Hf O O O O O O Hf Hf O O Hf Hf O O O O O O Hf Hf O O Hf Hf O O O O O O O Ga As O O Ga As O O As Ga O O O O O O O O Ga As O O Ga As O O As Ga O O O O O O O O Ga As O O Ga As O O As Ga O O O O O O O O Ga As O O Ga As O O As Ga O O O O O O O O Ga As O O Ga As O O As Ga O O O O O O O O Ga As O O Ga As O O As Ga O O O O", "substrate_atoms": 120, "positions_from_the_learned_potential_A": [[1.21, 3.31, 6.77], [3.4, 0.47, 6.8], [3.82, 3.24, 6.95], [0.03, 4.9, 7.21], [4.98, 1.58, 7.25], [0.85, 6.81, 7.29], [3.27, 5.32, 8.11], [2.53, 3.36, 8.52], [2.54, 7.16, 8.55], [1.27, 1.67, 8.87], [0.75, 4.51, 8.97], [3.82, 1.63, 8.98], [1.26, 6.79, 10.35], [3.22, 3.94, 10.39], [3.78, 6.7, 10.49], [0.02, 1.24, 10.66], [5.02, 5.04, 10.81], [0.7, 3.07, 11.26], [3.21, 1.58, 11.7], [2.52, 6.87, 12.21], [2.52, 3.38, 12.33], [1.26, 5.2, 12.48], [0.69, 0.69, 12.55], [3.78, 5.09, 12.59], [1.26, 3.04, 14.0], [3.21, 0.19, 14.03], [3.78, 2.92, 14.11], [0.0, 4.74, 14.25], [0.0, 1.25, 14.38], [0.69, 6.54, 14.88], [3.21, 5.05, 15.32], [2.52, 3.11, 15.82], [2.52, 6.85, 15.95], [1.26, 1.43, 16.1], [0.69, 4.16, 16.17], [3.78, 1.32, 16.21], [1.26, 6.51, 17.61], [3.21, 3.67, 17.65], [3.78, 6.39, 17.72], [0.0, 0.98, 17.87], [0.0, 4.72, 18.0], [0.71, 2.78, 18.49], [3.25, 1.29, 18.97], [2.52, 6.57, 19.43], [2.5, 3.09, 19.59], [1.26, 4.92, 19.7], [0.77, 0.46, 19.83], [3.79, 4.73, 19.86], [1.26, 2.86, 21.34], [3.38, 6.98, 21.2], [3.75, 2.61, 21.37], [4.97, 4.47, 21.61], [0.01, 0.97, 21.71], [0.77, 6.21, 22.14], [3.29, 4.72, 22.85], [2.51, 2.72, 23.1], [2.54, 6.69, 23.1], [1.35, 1.07, 23.21], [0.62, 3.74, 23.61], [3.77, 1.04, 23.4], [1.21, 10.55, 6.77], [3.4, 7.71, 6.8], [3.82, 10.48, 6.95], [0.03, 12.14, 7.21], [4.98, 8.82, 7.25], [0.85, 14.05, 7.29], [3.27, 12.56, 8.11], [2.53, 10.6, 8.52], [2.54, 14.4, 8.55], [1.27, 8.91, 8.87], [0.75, 11.75, 8.97], [3.82, 8.87, 8.98], [1.26, 14.03, 10.35], [3.22, 11.18, 10.39], [3.78, 13.94, 10.49], [0.02, 8.48, 10.66], [5.02, 12.28, 10.81], [0.7, 10.31, 11.26], [3.21, 8.82, 11.7], [2.52, 14.11, 12.21], [2.52, 10.62, 12.33], [1.26, 12.44, 12.48], [0.69, 7.93, 12.55], [3.78, 12.33, 12.59], [1.26, 10.28, 14.0], [3.21, 7.43, 14.03], [3.78, 10.16, 14.11], [0.0, 11.99, 14.25], [0.0, 8.49, 14.38], [0.69, 13.79, 14.88], [3.21, 12.29, 15.32], [2.52, 10.35, 15.82], [2.52, 14.09, 15.95], [1.26, 8.67, 16.1], [0.69, 11.4, 16.17], [3.78, 8.56, 16.21], [1.26, 13.75, 17.61], [3.21, 10.91, 17.65], [3.78, 13.63, 17.72], [0.0, 8.22, 17.87], [0.0, 11.96, 18.0], [0.69, 10.02, 18.51], [3.24, 8.53, 18.93], [2.52, 13.85, 19.43], [2.5, 10.31, 19.58], [1.27, 12.18, 19.65], [0.8, 7.73, 19.81], [3.78, 12.01, 19.79], [1.29, 10.22, 21.4], [3.4, 14.19, 21.24], [3.8, 9.84, 21.26], [4.98, 11.78, 21.41], [0.01, 8.22, 21.65], [0.83, 13.41, 22.15], [3.45, 11.91, 22.68], [2.65, 9.99, 23.11], [2.59, 13.84, 23.13], [1.38, 8.41, 23.11], [1.26, 11.23, 24.08], [3.82, 8.3, 23.36], [0.42, 14.02, 44.22], [4.44, 6.21, 44.43], [0.25, 11.17, 43.68], [2.82, 4.03, 43.74], [2.31, 8.09, 42.43], [4.73, 0.65, 43.13], [0.49, 2.12, 43.12], [3.18, 9.52, 43.14], [0.75, 12.74, 42.88], [3.72, 5.38, 43.25], [3.1, 1.03, 43.29], [0.59, 8.46, 42.85], [4.77, 9.9, 42.73], [2.24, 2.62, 42.8], [2.59, 6.36, 42.32], [4.85, 13.99, 41.82], [4.74, 4.83, 41.96], [2.14, 12.29, 41.75], [4.86, 10.45, 41.13], [2.31, 3.11, 41.03], [2.7, 8.51, 40.41], [0.29, 1.43, 40.27], [4.67, 5.33, 40.24], [2.08, 12.68, 40.08], [2.88, 14.12, 39.78], [0.54, 6.97, 39.91], [3.75, 9.99, 39.76], [1.27, 2.69, 39.77], [0.52, 12.83, 39.48], [3.01, 5.8, 39.57], [2.12, 7.2, 39.39], [4.65, 14.45, 39.41], [0.26, 3.93, 39.23], [2.74, 11.37, 39.21], [2.28, 2.28, 38.5], [4.84, 9.58, 38.37], [2.32, 7.65, 37.77], [4.8, 0.48, 37.65], [0.22, 5.86, 36.93], [2.78, 13.3, 36.92], [2.13, 2.79, 36.74], [4.64, 10.03, 36.75], [0.41, 11.48, 36.49], [3.02, 4.37, 36.41], [1.2, 7.32, 36.36], [3.77, 0.08, 36.37], [3.02, 10.27, 36.32], [0.41, 3.16, 36.24], [4.64, 4.61, 35.98], [2.14, 11.85, 35.99], [2.77, 1.34, 35.82], [0.22, 8.78, 35.8], [4.8, 14.17, 35.08], [2.32, 6.98, 34.95], [4.84, 5.06, 34.36], [2.28, 12.37, 34.23], [2.74, 3.26, 33.52], [0.27, 10.71, 33.5], [4.65, 0.2, 33.32], [2.12, 7.44, 33.34], [2.93, 8.89, 33.07], [0.5, 1.78, 32.99], [3.72, 4.73, 32.95], [1.25, 11.97, 32.95], [0.5, 7.68, 32.9], [2.93, 0.57, 32.83], [2.12, 2.02, 32.56], [4.65, 9.26, 32.58], [0.26, 13.22, 32.4], [2.74, 6.19, 32.38], [2.28, 11.57, 31.67], [4.84, 4.39, 31.54], [2.32, 2.47, 30.94], [4.8, 9.78, 30.82], [0.22, 0.67, 30.1], [2.78, 8.12, 30.08], [2.12, 12.09, 29.9], [4.6, 4.85, 29.94], [0.33, 6.32, 29.67], [2.99, 13.7, 29.59], [1.21, 2.18, 29.53], [3.75, 9.37, 29.55], [2.98, 5.08, 29.53], [0.35, 12.41, 29.54], [4.63, 13.87, 29.22], [2.08, 6.66, 29.25], [2.77, 10.63, 29.06], [0.17, 3.59, 29.0], [4.56, 8.88, 28.17], [2.52, 2.23, 28.15], [4.75, 14.26, 27.56], [1.99, 7.07, 27.47], [2.41, 12.29, 27.19], [4.94, 5.42, 26.33], [4.5, 9.54, 26.45], [2.16, 2.24, 26.51], [3.04, 3.22, 25.34], [0.46, 11.04, 26.52], [3.31, 13.74, 26.57], [1.01, 6.71, 26.17], [0.55, 2.6, 26.31], [3.0, 10.09, 25.44], [1.91, 11.47, 25.7], [4.88, 3.92, 25.24], [0.17, 8.06, 25.64], [2.38, 0.69, 25.94], [2.09, 6.2, 24.99], [2.95, 12.91, 24.94]], "relaxed_positions_A": [[1.21, 3.31, 6.77], [3.4, 0.47, 6.8], [3.82, 3.24, 6.95], [0.03, 4.9, 7.21], [4.98, 1.58, 7.25], [0.85, 6.81, 7.29], [3.27, 5.32, 8.11], [2.53, 3.36, 8.52], [2.54, 7.16, 8.55], [1.27, 1.67, 8.87], [0.75, 4.51, 8.97], [3.82, 1.63, 8.98], [1.26, 6.79, 10.35], [3.22, 3.94, 10.39], [3.78, 6.7, 10.49], [0.02, 1.24, 10.66], [5.02, 5.04, 10.81], [0.7, 3.07, 11.26], [3.21, 1.58, 11.7], [2.52, 6.87, 12.21], [2.52, 3.38, 12.33], [1.26, 5.2, 12.48], [0.69, 0.69, 12.55], [3.78, 5.09, 12.59], [1.26, 3.04, 14.0], [3.21, 0.19, 14.03], [3.78, 2.92, 14.11], [0.0, 4.74, 14.25], [0.0, 1.25, 14.38], [0.69, 6.54, 14.88], [3.21, 5.05, 15.32], [2.52, 3.11, 15.82], [2.52, 6.85, 15.95], [1.26, 1.43, 16.1], [0.69, 4.16, 16.17], [3.78, 1.32, 16.21], [1.26, 6.51, 17.61], [3.21, 3.67, 17.65], [3.78, 6.39, 17.72], [0.0, 0.98, 17.87], [0.0, 4.72, 18.0], [0.7, 2.77, 18.5], [3.24, 1.29, 18.96], [2.52, 6.56, 19.43], [2.5, 3.09, 19.59], [1.25, 4.92, 19.7], [0.76, 0.44, 19.83], [3.78, 4.74, 19.86], [1.27, 2.85, 21.33], [3.37, 6.99, 21.2], [3.75, 2.61, 21.36], [4.98, 4.47, 21.59], [0.01, 0.97, 21.71], [0.77, 6.21, 22.15], [3.29, 4.72, 22.84], [2.52, 2.71, 23.09], [2.54, 6.69, 23.09], [1.36, 1.07, 23.2], [0.61, 3.73, 23.59], [3.78, 1.02, 23.41], [1.21, 10.55, 6.77], [3.4, 7.71, 6.8], [3.82, 10.48, 6.95], [0.03, 12.14, 7.21], [4.98, 8.82, 7.25], [0.85, 14.05, 7.29], [3.27, 12.56, 8.11], [2.53, 10.6, 8.52], [2.54, 14.4, 8.55], [1.27, 8.91, 8.87], [0.75, 11.75, 8.97], [3.82, 8.87, 8.98], [1.26, 14.03, 10.35], [3.22, 11.18, 10.39], [3.78, 13.94, 10.49], [0.02, 8.48, 10.66], [5.02, 12.28, 10.81], [0.7, 10.31, 11.26], [3.21, 8.82, 11.7], [2.52, 14.11, 12.21], [2.52, 10.62, 12.33], [1.26, 12.44, 12.48], [0.69, 7.93, 12.55], [3.78, 12.33, 12.59], [1.26, 10.28, 14.0], [3.21, 7.43, 14.03], [3.78, 10.16, 14.11], [0.0, 11.99, 14.25], [0.0, 8.49, 14.38], [0.69, 13.79, 14.88], [3.21, 12.29, 15.32], [2.52, 10.35, 15.82], [2.52, 14.09, 15.95], [1.26, 8.67, 16.1], [0.69, 11.4, 16.17], [3.78, 8.56, 16.21], [1.26, 13.75, 17.61], [3.21, 10.91, 17.65], [3.78, 13.63, 17.72], [0.0, 8.22, 17.87], [0.0, 11.96, 18.0], [0.68, 10.02, 18.52], [3.23, 8.52, 18.92], [2.52, 13.84, 19.43], [2.5, 10.3, 19.57], [1.26, 12.18, 19.66], [0.79, 7.71, 19.81], [3.77, 12.01, 19.79], [1.29, 10.22, 21.4], [3.38, 14.2, 21.25], [3.8, 9.84, 21.25], [4.99, 11.78, 21.4], [0.01, 8.22, 21.65], [0.82, 13.41, 22.16], [3.43, 11.91, 22.64], [2.64, 9.99, 23.09], [2.59, 13.83, 23.13], [1.38, 8.41, 23.11], [1.26, 11.25, 24.08], [3.82, 8.3, 23.36], [0.41, 14.02, 44.2], [4.43, 6.2, 44.4], [0.24, 11.17, 43.66], [2.81, 4.03, 43.72], [2.31, 8.09, 42.41], [4.73, 0.65, 43.1], [0.49, 2.12, 43.09], [3.18, 9.52, 43.11], [0.74, 12.74, 42.85], [3.72, 5.38, 43.22], [3.1, 1.03, 43.26], [0.58, 8.46, 42.82], [4.76, 9.9, 42.7], [2.24, 2.62, 42.78], [2.59, 6.36, 42.29], [4.84, 13.99, 41.8], [4.73, 4.83, 41.94], [2.13, 12.29, 41.72], [4.85, 10.45, 41.1], [2.3, 3.11, 41.0], [2.69, 8.51, 40.38], [0.28, 1.43, 40.24], [4.66, 5.33, 40.22], [2.08, 12.68, 40.06], [2.87, 14.12, 39.76], [0.54, 6.96, 39.89], [3.75, 9.99, 39.74], [1.27, 2.69, 39.75], [0.52, 12.83, 39.46], [3.01, 5.8, 39.54], [2.11, 7.2, 39.37], [4.65, 14.45, 39.39], [0.25, 3.93, 39.21], [2.73, 11.37, 39.19], [2.27, 2.28, 38.47], [4.83, 9.58, 38.35], [2.32, 7.65, 37.75], [4.79, 0.48, 37.62], [0.22, 5.86, 36.91], [2.78, 13.3, 36.89], [2.13, 2.79, 36.71], [4.63, 10.03, 36.73], [0.41, 11.48, 36.46], [3.02, 4.37, 36.38], [1.19, 7.32, 36.34], [3.77, 0.08, 36.34], [3.02, 10.27, 36.29], [0.4, 3.16, 36.22], [4.63, 4.61, 35.95], [2.13, 11.85, 35.97], [2.77, 1.33, 35.79], [0.21, 8.78, 35.77], [4.79, 14.17, 35.06], [2.32, 6.98, 34.93], [4.84, 5.06, 34.33], [2.27, 12.37, 34.21], [2.74, 3.26, 33.49], [0.26, 10.71, 33.48], [4.65, 0.2, 33.29], [2.11, 7.44, 33.31], [2.93, 8.89, 33.05], [0.5, 1.78, 32.97], [3.71, 4.73, 32.92], [1.25, 11.97, 32.92], [0.5, 7.68, 32.88], [2.92, 0.57, 32.8], [2.11, 2.02, 32.53], [4.65, 9.26, 32.55], [0.25, 13.22, 32.37], [2.73, 6.19, 32.36], [2.27, 11.57, 31.64], [4.83, 4.39, 31.51], [2.32, 2.47, 30.91], [4.79, 9.78, 30.79], [0.22, 0.67, 30.08], [2.78, 8.12, 30.06], [2.11, 12.08, 29.86], [4.6, 4.85, 29.91], [0.34, 6.33, 29.66], [3.0, 13.69, 29.59], [1.21, 2.17, 29.49], [3.75, 9.37, 29.52], [2.99, 5.08, 29.5], [0.34, 12.4, 29.51], [4.63, 13.86, 29.2], [2.09, 6.66, 29.23], [2.77, 10.62, 29.02], [0.18, 3.59, 28.98], [4.57, 8.86, 28.16], [2.51, 2.21, 28.13], [4.75, 14.26, 27.55], [2.0, 7.06, 27.45], [2.39, 12.32, 27.17], [4.94, 5.39, 26.33], [4.5, 9.51, 26.42], [2.15, 2.21, 26.48], [3.03, 3.2, 25.33], [0.48, 10.99, 26.52], [3.35, 13.73, 26.52], [1.01, 6.68, 26.15], [0.53, 2.58, 26.29], [3.0, 10.07, 25.44], [1.91, 11.46, 25.71], [4.86, 3.91, 25.23], [0.16, 8.02, 25.63], [2.35, 0.66, 25.92], [2.09, 6.17, 24.98], [3.03, 12.88, 24.92]], "largest_force_eV_per_A": 0.054}, "notes_on_the_results": {"warnings": ["The joined cell has rearranged, moving an atom of O in GaAsO₄ by 1.6 Å, and another search could end elsewhere.", "The crystals have begun to react or mix, and the values include that. These atoms have lost at least half of their shortest bonds to their own crystal, and are bonded to the other: 1 O of HfO₂ (from Hf to As).", "Alone, the slab of GaAsO₄ has rearranged, moving an atom of O by 1.9 Å. Its bare levels are that slab's, and the work is measured against it."]}, "run_times": ["structure search with the learned potential PET-MAD and D3 (228 atoms): 955 s on 16 vCPUs (AMD EPYC).", "r²SCAN+rVV10 potentials and edges of a bulk crystal in our DFT code, 2 runs (12 to 18 atoms): 10 to 16 s each on 16 vCPUs (AMD EPYC, Intel Xeon).", "HSE06 band edges of a bulk crystal in our DFT code, 2 runs (12 to 18 atoms): 11 to 16 s each on 16 vCPUs (AMD EPYC).", "r²SCAN+rVV10 relaxation of a slab in our DFT code, 5 runs (108 to 228 atoms): 119 to 1,778 s each on 16 vCPUs (AMD EPYC, Intel Xeon).", "r²SCAN+rVV10 single point of a slab in our DFT code, 5 runs (108 to 228 atoms): 54 to 517 s each on 16 vCPUs (AMD EPYC, Intel Xeon)."]}